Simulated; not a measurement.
{"formula": "CdMoPoO6", "space_group": "P-42_1m", "property": "effective masses", "method": {"name": "r²SCAN+rVV10 without spin–orbit coupling or phonons, as the bare bands' conductivity masses, averaged over each edge's carriers at 300 K", "program": "The DFT code and BoltzTraP2 26.3.1", "known_error": "In our tests against HSE06 with spin–orbit coupling, r²SCAN's mean masses were 8% off for the electrons of 12 semiconductors and 13% off for the holes of nine, which were mostly too light."}, "notes": ["A carrier's mass is the harmonic mean over directions.", "The distance to the next band is the least at one k-point, among the states within 0.1 eV of the edge.", "Spin–orbit coupling on its heavy atoms can change the masses markedly.", "Coordinates of k are in the reciprocal axes of the conventional cell.", "The remaining notes are on the crystal's structure and ground state.", "Nearly all the compounds of Po from which the hull is built are copies of like elements' compounds, so a missing competing phase is likelier than usual.", "In a wide-gap oxide of Ti, V, Nb, Ta, Mo or W, the gap in r²SCAN+rVV10 is typically 0 to 15% below the measured edge of absorption, by our tests.", "With spin–orbit coupling a gap in r²SCAN+rVV10 is usually too narrow, so it needn't be nearer the real one than the gap without."], "caution": "Some of these results are doubtful; see the notes after them.", "values": {"electron_mass_mₑ": 1.5, "electron_masses_by_direction_mₑ": {"in the ab plane": 1.0, "along c": 7.6}, "electron_density_of_states_mass_mₑ": 4.6, "effective_density_of_conduction_states_at_300_K_per_cm3": 2.5e+20, "conduction_bottom_at": "near k = (0.45, 0, 0.48)", "distance_to_the_next_conduction_band_eV": 0.0, "hole_mass_mₑ": 2.0, "hole_masses_by_direction_mₑ": {"in the ab plane": 3.8, "along c": 1.1}, "hole_density_of_states_mass_mₑ": 4.5, "effective_density_of_valence_states_at_300_K_per_cm3": 2.4e+20, "valence_top_at": "near k = (0.09, 0, 0.5)", "distance_to_the_next_valence_band_eV": 0.01}, "structure": {"cell": {"a": 5.325, "c": 8.84}, "sites": [["Cd", "2a", 0, 0, 0], ["Mo", "2c", 0, 0.5, 0.3145], ["Po", "2c", 0, 0.5, 0.7234], ["O", "4e", 0.1794, 0.6794, 0.4374], ["O", "4e", 0.2871, 0.7871, 0.7861], ["O", "4e", 0.2968, 0.7968, 0.129]], "relaxed_in": "r²SCAN+rVV10", "starting_structure": "a guess, made by putting other elements into another crystal's structure, with its cell estimated from like compounds, by learned potentials and a fit to DFT's volumes"}, "ground_state": {"method": "r²SCAN+rVV10", "program": "dft", "energy_above_hull_meV_per_atom": 18, "magnetic_order": "none"}, "notes_on_the_results": {"notes": ["HSE06 puts the valence top at Z, so the holes' masses may differ from these.", "With spin–orbit coupling the valence top is at Γ, so the holes' masses may differ from these."]}, "run_times": {"this_property": ["r²SCAN+rVV10 single point with band energies, 6 runs (18 atoms, 36 k-points): from 18 s (bands at 30 k-points) to 85 s (bands at 320 k-points) on 16 vCPUs, summing to 5.5 min.", "r²SCAN+rVV10 single point with band energies (18 atoms, 36 k-points, bands at 1 k-point): 36 s on 4 vCPUs (Intel Xeon).", "BoltzTraP2, band interpolation and Boltzmann transport (18 atoms, 6 bands, 546 irreducible k-points): 11 s on 4 vCPUs (AMD EPYC).", "Together these used 91 vCPU-minutes."]}}